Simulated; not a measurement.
{"property": "how strain changes a point defect's energies", "host": "monoclinic HfO2", "formula": "HfO2", "defect": "Al on a site of Hf paired with an interstitial Cu", "symbol": "Al_Hf–Cu_i", "method": "Plane-wave PAW DFT, in a supercell of 144 sites with one k-point away from Γ, Gaussian smearing of 0.01 eV and no symmetry, at 0 K and without vibrations, dispersion or spin–orbit coupling. Each charge starts from its own lowest site, structure and spin, which a search of many sites, rebonded shapes and random moves had found in r²SCAN and HSE06, without strain and with an older build. HSE06 relaxed the atoms to 0.005 eV/Å without strain, and to 0.01 at each strain of the series. DD-r²SCAN and r²SCAN each moved the atoms again, without strain. Each method has its own lattice and elastic constants, and its cutoff's middle is 510 eV in HSE06, 570 eV in DD-r²SCAN and 570 eV in r²SCAN. DD-r²SCAN is a dielectric-dependent global hybrid on r²SCAN, whose 22.0% of exact exchange is the inverse of r²SCAN's optical permittivity. Each relaxed cell was searched for lower electronic states, with an open shell's net spin held. A strained one starts from the unstrained structure and magnetic order, so another form may come lower under strain. Dipoles come from the stress less the perfect supercell's, averaged over the defect's own symmetry. Charged formation energies have Kumagai and Oba's correction, with r²SCAN's static permittivity and its slope in the strain. Their dipoles take the band edge's own slope, in place of the program's estimated offset.", "known_error": "Against measurements, and as a share of their mean size, HSE06 missed the volumes of 12 dopants in Si, Ge, GaAs and diamond by 20% on average, the pressure shifts of 16 levels in Si, Ge, GaAs and InP by 19%, and the traceless dipoles of 6 defects in Si and diamond by 26%, with every clear sign right. Most of those levels' shifts are largely the band's own. No other host was checked, and so no oxide or nitride.", "definitions": "Strain and stress are positive in tension. The conventional cell's a lies along x and its b in the plane of x and y, and tensors are listed as xx, yy, zz, yz, xz and xy. The elastic dipole is minus the formation energy's slope in the strain, with the atoms' chemical potentials fixed. The relaxation volume is that energy's slope in the pressure, where 1 Å³ is 6.24 meV/GPa. It's the crystal's change of volume at a fixed number of sites. An atom's listed neighbours are only its nearest, and may leave out bonds that are over about a tenth longer. A charged defect's values depend on where its electrons go, and have the Fermi level tied to the valence band's top unless they name the conduction band. Where a strain splits either edge, dipoles and slopes take its mean, while the series takes the highest valence state and the lowest conduction one. Under biaxial strain the crystal is a film on the named plane with a free face, and under uniaxial stress a bar along the named direction with free sides, both by linear elasticity. The values hold only for the printed form and its copies under the host's symmetry. Any form on an unlike site or along an unlike bond wasn't strained, though it can lie close in energy and have slopes of the other sign.", "notes": ["By the search it can also take the charge -2 and +3, at which it wasn't strained.", "All the methods share a supercell and k-point that needn't have the host's symmetry. Where an unpaired electron has nearly equal orbitals to choose from, that can pick one or turn the dipole."], "host_crystal": {"space_group": "P2_1/c", "a_b_c_Å": {"HSE06": [5.127, 5.174, 5.302], "DD-r²SCAN": [5.102, 5.164, 5.274], "r²SCAN": [5.113, 5.182, 5.295]}, "β_in_HSE06_degrees": 99.6, "volume_per_atom_Å3": {"HSE06": 11.56, "DD-r²SCAN": 11.42, "r²SCAN": 11.53}, "bulk_modulus_GPa": {"HSE06": 209, "DD-r²SCAN": 202, "r²SCAN": 195}, "elastic_constants_in_HSE06_GPa": {"C11": 358, "C12": 180, "C13": 107, "C15": 45, "C22": 421, "C23": 174, "C25": -9, "C33": 305, "C35": 2, "C44": 97, "C46": -11, "C55": 101, "C66": 141}, "band_gap_eV": {"HSE06": 5.72, "DD-r²SCAN": 6.59, "r²SCAN": 4.59}, "gap_under_pressure_meV_per_GPa": {"HSE06": 0.4, "DD-r²SCAN": 7.8, "r²SCAN": 5.4}, "dipole_to_add_per_unit_charge_for_the_conduction_band_in_HSE06_eV": [0.9, 1.7, -2.1, 0.0, -2.7, 0.0]}, "states": [{"charge": 2, "net_spin_μB": 0, "structure_in_HSE06": {"point_group_within_0.1_Å": "1", "in_words": "One Al has 4 O at 1.84 to 1.94 Å, 2 O at 2.17 to 2.19 Å and 1 Cu at 2.53 Å, and lies 0.49 Å from a site of Hf, which in the perfect crystal has 7 neighbours at a mean 2.15 Å. One Cu lies between the sites, with 4 O at 1.79 to 1.83 Å and 1 Al at 2.53 Å. The host's other largest moves are O by 0.32 Å.", "nearest_atoms_Å": ["Al 0.81 0.04 -0.96", "Cu -0.81 -0.06 0.98", "O -0.37 1.48 0.20", "O -0.90 -0.84 -0.67", "O -0.93 0.75 2.62", "O 1.75 -1.33 -1.75", "O -0.03 0.78 -2.43", "O 2.20 1.21 -1.41", "O -1.41 -1.59 1.76", "O 1.35 -1.09 0.81", "O 1.97 1.42 1.34"]}, "Bader_charges_and_volumes_in_HSE06": "Al +2.58 e and 3.4 Å³; Cu +1.27 e and 8.1 Å³; the perfect host's Hf +2.77 e and 9.8 Å³; the perfect host's O -1.39 e and 12.5 Å³", "elastic_dipole_eV": {"HSE06": [-0.6, -0.2, 4.3, 1.5, 0.7, 5.1], "DD-r²SCAN": [-1.7, -0.9, 2.8, 1.4, 0.9, 5.5], "r²SCAN": [-0.2, -0.3, 3.4, 1.6, 0.8, 5.1]}, "relaxation_volume_Å3": {"HSE06": 1.3, "DD-r²SCAN": 0.4, "r²SCAN": 1.2}, "relaxation_volume_with_the_Fermi_level_at_the_conduction_band_Å3": {"HSE06": 1.4, "DD-r²SCAN": 2.9, "r²SCAN": 2.9}, "slopes_of_the_formation_energy": {"meV_per_%_of_biaxial_strain": {"(0 0 1)": {"HSE06": 49, "DD-r²SCAN": 55, "r²SCAN": 40}}, "meV_per_%_of_strain_under_uniaxial_stress": {"[1 0 0]": {"HSE06": 14, "DD-r²SCAN": 20, "r²SCAN": 8}}}}, {"charge": 1, "net_spin_μB": 1, "structure_in_HSE06": {"point_group_within_0.04_Å": "1", "in_words": "One Al has 4 O at 1.80 to 1.92 Å, 1 O at 2.13 Å and 1 Cu at 2.49 Å, and lies 0.55 Å from a site of Hf, which in the perfect crystal has 7 neighbours at a mean 2.15 Å. One Cu lies between the sites, with 4 O at 1.90 to 1.95 Å, 1 Al at 2.49 Å and 1 Hf at 2.69 Å. The largest moments, in μB, are 0.67 on Cu.", "nearest_atoms_Å": ["Al 0.70 0.11 -1.03", "Cu -0.69 -0.13 1.02", "O -0.06 0.79 -2.51", "O 1.72 -1.32 -1.71", "O 2.16 1.22 -1.43", "O -0.92 0.76 2.74", "O -0.34 1.53 0.16", "O -0.91 -0.89 -0.76", "O -1.44 -1.70 1.82", "Hf -2.82 -0.26 2.65"]}, "Bader_charges_and_volumes_in_HSE06": "Al +2.58 e and 3.5 Å³; Cu +1.12 e and 8.8 Å³", "elastic_dipole_eV": {"HSE06": [-2.0, -1.6, 3.9, -0.3, 1.3, 5.1], "DD-r²SCAN": [-2.6, -2.3, 3.6, -0.3, 1.2, 5.6], "r²SCAN": [-1.3, -2.2, 3.6, 0.0, 1.2, 5.0]}, "relaxation_volume_Å3": {"HSE06": 0.4, "DD-r²SCAN": 0.3, "r²SCAN": 0.7}, "relaxation_volume_with_the_Fermi_level_at_the_conduction_band_Å3": {"HSE06": 0.5, "DD-r²SCAN": 1.6, "r²SCAN": 1.6}, "slopes_of_the_formation_energy": {"meV_per_%_of_biaxial_strain": {"(0 0 1)": {"HSE06": 77, "DD-r²SCAN": 87, "r²SCAN": 73}}, "meV_per_%_of_strain_under_uniaxial_stress": {"[1 0 0]": {"HSE06": 25, "DD-r²SCAN": 25, "r²SCAN": 14}}}}, {"charge": 0, "net_spin_μB": 0, "structure_in_HSE06": {"point_group_within_0.1_Å": "1", "in_words": "One Al has 5 O at 1.78 to 2.05 Å and 1 Cu at 2.42 Å, and lies 0.55 Å from a site of Hf, which in the perfect crystal has 7 neighbours at a mean 2.15 Å. One Cu lies between the sites, with 5 O at 2.00 to 2.22 Å, 1 Al at 2.42 Å and 3 Hf at 2.81 to 2.88 Å.", "nearest_atoms_Å": ["Al 0.46 0.21 -1.10", "Cu -0.45 -0.21 1.10", "O -0.23 0.86 -2.61", "O -1.09 -0.88 -0.92", "O 1.99 1.27 -1.50", "O 1.55 -1.26 -1.74", "O 1.24 -1.27 0.95", "O -0.49 1.60 0.07", "O -1.09 0.87 2.78", "O -1.63 -1.76 1.81", "Hf -2.86 -0.22 2.53", "Hf 0.20 2.36 2.04", "Hf 0.15 -2.85 2.09"]}, "Bader_charges_and_volumes_in_HSE06": "Al +2.57 e and 3.5 Å³; Cu +0.62 e and 10.2 Å³", "elastic_dipole_eV": {"HSE06": [-0.6, -2.3, 4.5, -2.3, 3.4, 3.5], "DD-r²SCAN": [-0.6, -3.0, 4.9, -2.4, 3.4, 3.7], "r²SCAN": [0.0, -2.7, 4.8, -2.2, 3.3, 3.7]}, "relaxation_volume_Å3": {"HSE06": 0.8, "DD-r²SCAN": 1.1, "r²SCAN": 1.3}, "slopes_of_the_formation_energy": {"meV_per_%_of_biaxial_strain": {"(0 0 1)": {"HSE06": 83, "DD-r²SCAN": 92, "r²SCAN": 82}}, "meV_per_%_of_strain_under_uniaxial_stress": {"[1 0 0]": {"HSE06": 19, "DD-r²SCAN": 14, "r²SCAN": 10}}}}], "levels": [{"transition": "(+2/+1)", "above_the_valence_band_eV": {"HSE06": 0.91, "DD-r²SCAN": 1.21, "r²SCAN": 0.6}, "growth_of_its_distance_from_the_valence_band_meV_per_GPa": {"HSE06": -5, "DD-r²SCAN": -1, "r²SCAN": -3}, "growth_of_its_distance_from_the_conduction_band_meV_per_GPa": {"HSE06": 6, "DD-r²SCAN": 8, "r²SCAN": 8}}, {"transition": "(+1/0)", "above_the_valence_band_eV": {"HSE06": 2.86, "DD-r²SCAN": 3.49, "r²SCAN": 2.11}, "growth_of_its_distance_from_the_valence_band_meV_per_GPa": {"HSE06": 2, "DD-r²SCAN": 5, "r²SCAN": 3}, "growth_of_its_distance_from_the_conduction_band_meV_per_GPa": {"HSE06": -2, "DD-r²SCAN": 3, "r²SCAN": 2}}], "agreement_of_the_methods": "Each of the defect's volumes and slopes has 3 methods. Of the 14 that aren't close to zero, they agree on every sign, and their range is a median 50% of the largest size. They agree on the order of the charges' volumes.", "series_in_HSE06": {"hydrostatic_pressure": {"volume_change_%": [-1.5, 0.0, 1.5], "pressure_GPa": [3.05, 0.0, -3.16], "band_gap_eV": [5.732, 5.718, 5.723], "charge_+2": {"change_in_formation_energy_meV": [15, 0, -43], "the_same_at_the_conduction_band_meV": [43, 0, -33], "mean_distance_from_Al_to_its_4_nearest_O_Å": [1.87, 1.876, 1.885], "mean_distance_from_Cu_to_its_4_nearest_O_Å": [1.812, 1.815, 1.819]}, "charge_+1": {"change_in_formation_energy_meV": [6, 0, -16], "the_same_at_the_conduction_band_meV": [20, 0, -12], "mean_distance_from_Al_to_its_4_nearest_O_Å": [1.863, 1.866, 1.866], "mean_distance_from_Cu_to_its_4_nearest_O_Å": [1.923, 1.927, 1.932]}, "charge_0": {"change_in_formation_energy_meV": [17, 0, -17], "mean_distance_from_Al_to_its_4_nearest_O_Å": [1.878, 1.882, 1.883], "mean_distance_from_Cu_to_its_5_nearest_O_Å": [2.088, 2.096, 2.106]}, "(+2/+1)_above_the_valence_band_eV": [0.901, 0.911, 0.937], "(+1/0)_above_the_valence_band_eV": [2.872, 2.861, 2.861]}, "biaxial_strain_on_(0 0 1)": {"strain_%": [-2.0, -1.0, 0.0, 1.0, 2.0], "stress_GPa": [-8.91, -4.41, 0.0, 4.24, 8.28], "volume_change_per_unit_strain": 1.08, "band_gap_eV": [5.882, 5.782, 5.718, 5.67, 5.63], "rise_of_the_valence_top_beyond_its_mean_slope_meV": [-37, -8, 0, -7, -28], "charge_+2": {"change_in_formation_energy_meV": [-203, -76, 0, 25, -2], "the_same_at_the_conduction_band_meV": [124, 51, 0, -72, -179], "mean_distance_from_Al_to_its_4_nearest_O_Å": [1.844, 1.856, 1.876, 1.887, 1.894], "mean_distance_from_Cu_to_its_4_nearest_O_Å": [1.815, 1.815, 1.815, 1.816, 1.817]}, "charge_+1": {"change_in_formation_energy_meV": [-203, -90, 0, 42, 30], "the_same_at_the_conduction_band_meV": [-39, -27, 0, -6, -59], "mean_distance_from_Al_to_its_4_nearest_O_Å": [1.851, 1.859, 1.866, 1.885, 1.893], "mean_distance_from_Cu_to_its_4_nearest_O_Å": [1.932, 1.93, 1.927, 1.925, 1.926]}, "charge_0": {"change_in_formation_energy_meV": [-182, -88, 0, 76, 132], "mean_distance_from_Al_to_its_4_nearest_O_Å": [1.865, 1.874, 1.882, 1.887, 1.878], "mean_distance_from_Cu_to_its_5_nearest_O_Å": [2.089, 2.092, 2.096, 2.102, 2.111]}, "(+2/+1)_above_the_valence_band_eV": [0.911, 0.897, 0.911, 0.928, 0.943], "(+1/0)_above_the_valence_band_eV": [2.882, 2.863, 2.861, 2.895, 2.964]}, "uniaxial_stress_along_[1 0 0]": {"strain_%": [-1.0, 0.0, 1.0], "stress_GPa": [-2.48, 0.0, 2.59], "volume_change_per_unit_strain": 0.49, "band_gap_eV": [5.737, 5.718, 5.7], "charge_+2": {"change_in_formation_energy_meV": [-15, 0, 10], "the_same_at_the_conduction_band_meV": [23, 0, -27], "mean_distance_from_Al_to_its_4_nearest_O_Å": [1.859, 1.876, 1.884], "mean_distance_from_Cu_to_its_4_nearest_O_Å": [1.817, 1.815, 1.814]}, "charge_+1": {"change_in_formation_energy_meV": [-24, 0, 18], "the_same_at_the_conduction_band_meV": [-6, 0, 0], "mean_distance_from_Al_to_its_4_nearest_O_Å": [1.86, 1.866, 1.884], "mean_distance_from_Cu_to_its_4_nearest_O_Å": [1.931, 1.927, 1.923]}, "charge_0": {"change_in_formation_energy_meV": [-16, 0, 21], "mean_distance_from_Al_to_its_4_nearest_O_Å": [1.88, 1.882, 1.884], "mean_distance_from_Cu_to_its_5_nearest_O_Å": [2.096, 2.096, 2.097]}, "(+2/+1)_above_the_valence_band_eV": [0.901, 0.911, 0.92], "(+1/0)_above_the_valence_band_eV": [2.869, 2.861, 2.864]}}, "run_times": ["HSE06 relaxation and search for lower states of the perfect supercell, in the DFT code (144 atoms): 42 s on one H200.", "HSE06 relaxation and search for lower states, in the DFT code, 3 runs (145 atoms): 1,554 to 2,183 s each on 16 vCPUs (AMD EPYC, Intel Xeon).", "HSE06 relaxations and searches for lower states under strain of the perfect supercell, in the DFT code, 2 runs (144 atoms): 76 to 92 s each on one H200.", "HSE06 relaxations and searches for lower states under strain of the perfect supercell, in the DFT code (144 atoms): 138 s on one H100.", "HSE06 relaxations and searches for lower states under strain, in the DFT code, 3 runs (145 atoms): 13,664 to 18,824 s each on 16 vCPUs (Intel Xeon).", "DD-r²SCAN relaxation and search for lower states of the perfect supercell, in the DFT code (144 atoms): 56 s on one H200.", "DD-r²SCAN relaxation and search for lower states, in the DFT code, 3 runs (145 atoms): 55 to 68 s each on one H100.", "r²SCAN relaxation and search for lower states of the perfect supercell, in the DFT code (144 atoms): 178 s on 16 vCPUs (AMD EPYC).", "r²SCAN relaxation and search for lower states, in the DFT code, 3 runs (145 atoms): 254 to 1,760 s each on 16 vCPUs (AMD EPYC, AMD EPYC 9755, Intel Xeon)."]}